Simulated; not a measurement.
{"film": "amorphous Ga–Zn oxide (Ga:Zn = 1:1)", "defect": "one F in place of an O", "series": "F atoms in place of O in amorphous Ga–Zn oxide (Ga:Zn = 1:1), from site to site", "method": "Plane-wave PAW DFT in our DFT code, at the one k-point (¼, ¼, ¼) and at the film's own fixed lattice. r²SCAN found the structures, with the middle of a smooth cutoff at 330 eV in the searches and then at 540 eV. HSE06, DD-PBE0 and HISS are single points at those structures, at 510 eV. DD-PBE0 has 1/ε∞ = 0.306 of exact exchange, by the film's calculated ε∞, and HISS is a double range-separated hybrid. An even number of electrons was relaxed without spin, and then tested for a lower magnetic state in r²SCAN, but not in the hybrids. \"HSE06, relaxed\" is no single point, but has each structure converged again in HSE06. At each charge DFT relaxed starting structures about the site. Where a first round of those gave a form of the wanted sort, with an even number of electrons, a learned potential proposed more. The lowest form of that sort was taken, which needn't be the lowest in the cell. Where hops were searched, it then settled, step by step, into any lower minimum that it reaches with its charge kept, either over less than 0.2 eV or, if that minimum is no hop away, by a way no higher than its lowest hop. The film wasn't annealed about it. At +1 it's the ion F⁻ at the chosen O's site, or within 2.5 Å of it. At −1, r²SCAN searched for a form that traps two further electrons on metals, of which one lies within 4.2 Å of that site or of the ion. Where there is none, or the level (+1/−1) lies over the conduction edge, it's a shallow donor as far as this search shows, and any such trap is at most metastable. Its starts had the ion at or beside its site, so that form and level are for an ion that has had no time to diffuse away. Parting into a neutral vacancy and a distant ion is often lower, and is estimated apart, where both were calculated. That adds the vacancy's formation energy to that of the added ion that is its cell's lowest in r²SCAN, with no interaction or barrier. Charge 0 wasn't searched, since all three traps of one electron that we tested gave it to the band in a larger cell. A hop moves the defect by over 1.5 Å, or changes which anions are bonded to each other. It keeps its charge all the way, and in r²SCAN has a barrier back of at least 0.15 eV. Ways on which the charge leaves for a band weren't aimed at, and don't count. A move of under 2.5 Å counts only if the ion both loses a metal and gains one. Changing places with an O was hardly searched. A hop may only cross the void that it's in, and leaving that can take several times as much, so the lowest doesn't show how mobile it is. Its hops were aimed at places between the film's atoms. Most leave its own site vacant, though an O may move in. Those by way of a second vacancy, which may be far lower, weren't searched. A hop's barrier is r²SCAN's highest saddle over the start, with no zero-point energy or correction for images. Where it has several, those within 0.1 eV of that one were tested too, and some lower ones, as where its prefactor is large. Its rate adds the waiting time over any of them that lengthens the wait by a quarter or more in some method. An untested one may still be the slowest. A rate is along that one way, and counts no time in any minimum but the start. A hop's end may fall further. A single hop may be undone, so these aren't the activation energies of diffusion. Climbing-image nudged elastic bands (NEBs) ran towards the likeliest neighbouring minima. A saddle was sought at each hump, and any that converged was relaxed down both sides, until saddles, or NEBs with no hump, joined the two ends, or a few rounds had run. The lowest hops found are given, with each sort of end in turn. Rates are from harmonic transition-state theory with quantum modes and no thermal expansion, times Skodje and Truhlar's tunnelling factor for a parabolic barrier. A prefactor is one saddle's rate divided by exp(−barrier/kT), so it includes the zero-point energy, which the barrier leaves out. Every method's rate has r²SCAN's prefactor, in which any other mode within 15 cm⁻¹ of zero counts as 15. The modes are the whole cell's, at the lower cutoff. Structures and charges are r²SCAN's. A way that was still unjoined after a few rounds of NEBs was dropped, unless those put it under every joined hop, in which case more were run. In, Ga and Zn count as bonded to O, F or N within 2.65, 2.35 and 2.5 Å, and to Cl within 0.35 more. Two anions are bonded within 2.1 Å, or 2.3 with Cl. A metal's count of O leaves out an added O₂. Its bond to O is broken or made if it passes that length by 0.15 Å on both sides.", "film's_making": "The film is modelled by 8 cubic, periodic and stoichiometric cells of 162 atoms, with no surface and no hydrogen of their own. A learned potential cooled each from a melt, at 10 K/ps from 1,900 to 700 K, at no pressure. r²SCAN relaxed the cells to zero pressure, though a cube keeps a shear stress of about 1 GPa, and aged them: it put a vacancy (neutral, and +2) or a proton at each O, or a hydride beside each metal atom, relaxed, undid that and relaxed again, and kept any form that was over 0.04 eV lower with no O–O or metal–metal bond. A wider search can still find lower ones. A sputtered or ALD film isn't made so, and its structure may differ.", "known_errors": "At 14 sites of seven such defects in two compositions, r²SCAN's search was repeated with about twice the starts and paths. Two, of F and Cl in an O's place, found lower starts and hadn't ended. Of the others' 14 lowest barriers, eight stayed within 0.05 eV, and six fell, by 3 to 23%, so a lower hop is often missed. Converged again in cells four times as large, in r²SCAN at the lower cutoff, 13 barriers moved by 0.06 eV (root mean square; 4% of their mean), and one of them by about 20%. Another, which moves 26 atoms, didn't converge there. At the same structures, 94 r²SCAN barriers, none of them O₂'s, differed in VASP by 0.05 eV (root mean square; 4% of their mean), and the oxide ion's by 9%. Against the RPA at the same structures, 131 barriers of F, Cl, N₂ and the oxide ion differed by 8% in r²SCAN, 4% in HSE06, 5% in DD-PBE0 and 14% in HISS (root mean squares, over their mean of 1.3 eV). These defects' prefactors weren't tested, and nor was the harmonic approximation.", "lab_check": "We know of no measured barrier or rate that is surely this defect's, so these values are unchecked.", "cell": {"atoms": "Ga36 Zn36 O90", "side_Å": 12.65, "film's_density_g/cm³": 5.17}, "site": "cell 8, site 98 (GaZn3), an O that was chosen at random, apart from its cell's others", "charges": [{"charge": "+1", "start": {"it_is": "a fluoride ion", "its_anions": [{"atom": "F", "its_metals_(and_how_many_O_each_has)": "Ga at 2.00 Å (4 O), Zn at 2.03 Å (4 O), Zn at 2.06 Å (3 O)", "Bader_charge_e": -0.79}]}, "search": "18 relaxations at neighbouring places, 12 NEBs and 12 saddles, some of which may be the same", "hops": [{"hop": "F moves to another place", "its_move_Å": 3.22, "its_metals": {"kept": "Zn", "lost": "GaZn", "gained": "GaZn"}, "from_its_site_at_the_start_and_the_end_Å": [0.2, 3.3], "an_O_ends_within_1_Å_of_where_it_was": false, "saddles_on_the_way": 1, "film's_change": {"furthest_move": "F by 3.22 Å", "move_over_0.5_Å": "1 F, 2 O and 1 Zn", "bonds_broken": "1 Ga–O", "bonds_made": "1 Zn–O"}, "saddle": {"its_unstable_mode_moves_most": "F", "its_anions": [{"atom": "F", "its_metals_(and_how_many_O_each_has)": "Zn at 1.93 Å (3 O), Ga at 2.14 Å (4 O)", "Bader_charge_e": -0.8}], "atoms_within_3.5_Å_of_the_moving_F_xyz": "F 0.00 0.00 0.00; Zn 1.70 -0.91 -0.05; Ga 0.30 1.41 1.58; O -1.20 2.04 0.56; O 0.84 -0.26 2.30; Zn -2.51 0.59 0.15; Zn -0.33 2.25 -1.31; O 1.63 -1.03 -1.95; O -0.79 0.78 -2.51; Zn -0.77 -1.23 2.40; O 1.51 1.84 -1.88; Ga 0.96 0.38 -2.87; O -2.51 -0.29 1.98; O 1.51 -2.76 0.67; O 1.97 2.31 1.34; O -1.18 -3.10 -0.21; O -2.99 -0.49 -1.57", "imaginary_wavenumber_cm⁻¹": 81}, "end": {"it_is": "a fluoride ion", "its_anions": [{"atom": "F", "its_metals_(and_how_many_O_each_has)": "Zn at 1.98 Å (4 O), Ga at 1.99 Å (4 O), Zn at 2.17 Å (4 O)", "Bader_charge_e": -0.79}]}, "end_over_the_start_eV": {"r²SCAN": 0.88, "HSE06": 0.88, "DD-PBE0": 0.87, "HISS": 0.91, "HSE06, relaxed": 0.88}, "barrier_eV": {"r²SCAN": 1.1, "HSE06": 1.09, "DD-PBE0": 1.12, "HISS": 1.13, "HSE06, relaxed": 1.09}, "barrier's_range_across_methods": {"eV": 0.04, "percent_of_their_mean": 4}, "zero-point_change_eV": -0.02, "rates": {"100 °C": {"prefactor_THz": 130.0, "log10_of_the_rate_per_second": {"r²SCAN": -0.8, "HSE06": -0.6, "DD-PBE0": -0.9, "HISS": -1.1, "HSE06, relaxed": -0.6}, "range_in_decades": 0.5}, "250 °C": {"prefactor_THz": 140.0, "log10_of_the_rate_per_second": {"r²SCAN": 3.5, "HSE06": 3.6, "DD-PBE0": 3.4, "HISS": 3.3, "HSE06, relaxed": 3.7}, "range_in_decades": 0.4}, "400 °C": {"prefactor_THz": 140.0, "log10_of_the_rate_per_second": {"r²SCAN": 5.9, "HSE06": 6.0, "DD-PBE0": 5.8, "HISS": 5.7, "HSE06, relaxed": 6.0}, "range_in_decades": 0.3}}}], "barriers_of_the_other_hops_that_were_found,_in_r²SCAN_at_the_lower_cutoff_eV": [1.8, 2.06, 2.66]}], "note_on_the_runs": "A run of rough relaxations has up to four, with the time of all and the steps of the longest.", "run_times": ["rough r²SCAN relaxations of a search, in our DFT code, 5 runs (162 atoms): 452 to 1,669 s each on 4 vCPUs (AMD EPYC, Intel Xeon).", "rough r²SCAN bands, with their saddles and descents, in our DFT code, 12 runs (162 atoms): 540 to 3,304 s each on 4 vCPUs (AMD EPYC, AMD EPYC 9755).", "r²SCAN saddle search and single point, in our DFT code (162 atoms): 354 s on 8 vCPUs (AMD EPYC 9755).", "single points in HSE06, DD-PBE0, HISS, with the search for lower states, in our DFT code, 2 runs (162 atoms): 37 to 47 s each on one H100.", "HSE06 saddle search and single point, in our DFT code (162 atoms): 26 s on one H100.", "r²SCAN relaxation and single point, in our DFT code (162 atoms): 182 s on 8 vCPUs (AMD EPYC).", "HSE06 relaxation and single point, in our DFT code (162 atoms): 23 s on one H100.", "the whole cell's rough r²SCAN force constants, by finite differences, in our DFT code, 2 runs (162 atoms): 197 to 232 s each on one H100."]}